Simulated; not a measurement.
{"property": "nucleation of a metal on a surface: a small cluster, flat against heaped", "metal": "Re", "atoms": 6, "substrate": "bare wurtzite ZnO(10-10)", "series": ["Re clusters on bare wurtzite ZnO(10-10), by the number of atoms", "Clusters of 6 atoms on bare wurtzite ZnO(10-10), by the metal", "Clusters of 6 Re atoms, by the substrate"], "slab": "The slab was cut from the bulk crystal, with 4 bilayers, of which the lowest 2 are held. Its back is bare and relaxed. Its cell has 128 atoms.", "method": "Plane-wave PAW DFT, with a dipole correction, a 2×2 k-mesh shifted off Γ and 0.03 eV of Gaussian smearing, from which the energies are extrapolated to none. r²SCAN+rVV10 (cutoff 570 eV) chose the structures. PBEsol (510 eV) and rev-vdW-DF2 (510 eV) relaxed those again wherever they give a value, with no wider search. All are on r²SCAN+rVV10's lattice. HSE06+D3(BJ) (510 eV) gives single points on r²SCAN+rVV10's structures. In the DFT code each final energy had a search for lower electronic states with collinear spins, which doesn't try every magnetic order. There is no spin–orbit, zero-point or thermal term, and no vibrations were calculated. The free atom is in each method's lowest state, which needn't be the real atom's.", "search": "The learned potentials PET-MAD-S v1.6.0 and PET-OMat-S v1.0.0 (with D3) and a third one relaxed 550 random, grown and altered starts, and any that split or came within 4.3 Å of its periodic image was dropped. r²SCAN+rVV10 at 450 eV on a 1×1 k-mesh shifted off Γ began to relax 26 of their low structures, and went on with 7, of which 3 had the full settings. A potential also chose some of the relaxations' steps, but every structure here ends on DFT's own forces (at most 0.06 eV/Å, or 0.08 in the other relaxed methods).", "definitions": "A cluster is heaped if an atom sits on top of others, or stands over 1.2 Å above one and clearly further from the slab, so an upright one counts. Any other is called flat, and can be tilted, puckered or even three-dimensional. Either may be a saddle. One under which a bond of the slab has parted counts apart, as reacted. Reactions, alloying and defects weren't searched for. But for their difference, the energies are of the lower of flat and heaped, and a positive binding is a gain.", "known_errors": "This method missed our own marks against measurements. In r²SCAN+rVV10, dimers' binding on metals had a median error of 47% (0.09 eV; always guessing the measured median gives 34%), too strong in 6 of 14, with the right sign in 10 of 11 changes over 0.1 eV. Lone atoms' binding, nearly all on metals, had a median error of 26% (0.53 eV; always guessing the measured median gives 15%), too strong in 21 of 26, with the right sign in 48 of 62 changes over 0.1 eV. Whether the flat cluster of six is the lower gave the observed wetting in 50 of 59 pairs, and wrongly said 'wets' in 9 and 'does not wet' in 0, while guessing that metals alone are wetted gets 50. No nitride, silica or passivated face was among these. A search of twice the effort from another seed, on 25 random pairs of this sort, ended over 0.1 eV lower for 8 of 129 structures and as much higher for 1 (by at most 1.2 eV, or 11% of that one's binding against free atoms). It found 6 forms that the first hadn't, and missed 3. With a denser mesh (and a metal one layer thicker) or a wider sheet, the binding per atom of 12 clusters of four against free atoms moved by at most 0.09 eV (2%). Heaped less flat moved by at most 0.11 eV (10% of its mean size), but for one case whose new search missed the lowest heap, by 2.0 eV.", "doubts": ["Some of these results are doubtful; see the notes after them."], "energies_eV": {"heaped less flat, for the whole cluster (positive if flat is lower)": {"r²SCAN+rVV10": -0.75, "rev-vdW-DF2": -1.28, "HSE06+D3(BJ)": 0.08}, "binding per atom, against lone adatoms": {"r²SCAN+rVV10": 3.02, "PBEsol": 3.97, "rev-vdW-DF2": 3.61, "HSE06+D3(BJ)": 2.6}, "binding of the last atom, against a lone adatom": {"r²SCAN+rVV10": 3.79, "PBEsol": 4.73, "rev-vdW-DF2": 4.35}, "energy per atom over the bulk metal": {"r²SCAN+rVV10": 2.79, "PBEsol": 2.76, "rev-vdW-DF2": 2.59}, "binding per atom, against free atoms": {"r²SCAN+rVV10": 5.17, "PBEsol": 6.03, "rev-vdW-DF2": 5.5, "HSE06+D3(BJ)": 4.57}, "binding against two clusters, of 4 and 2 atoms": {"r²SCAN+rVV10": 4.01, "rev-vdW-DF2": 4.07, "HSE06+D3(BJ)": 3.51}, "binding against two clusters, of 3 and 3 atoms": {"r²SCAN+rVV10": 5.45, "PBEsol": 6.21, "rev-vdW-DF2": 5.55}}, "agreement_on_the_sign": {"heaped less flat, for the whole cluster (positive if flat is lower)": "the methods disagree", "binding per atom, against lone adatoms": "all 4 methods agree"}, "changes_of_form": ["In PBEsol the flat cluster reacted with the surface."], "reacted_over_the_lowest_intact_in_r²SCAN+rVV10_eV": -2.68, "structures_in_r²SCAN+rVV10": {"surface_cell_ang": [[12.9, 0.0], [0.0, 10.39]], "flat": {"shape": "three-dimensional", "raised_atoms": 0, "distances_between_neighbours_ang": [2.23, 2.23, 2.27, 2.41, 2.43, 2.48, 2.49, 2.91, 2.92], "each_atom's_nearest_in_the_slab_ang": ["O 1.97", "O 1.95", "Zn 2.54", "Zn 2.62", "O 1.97", "O 1.99"], "heights_over_the_clean_slab's_highest_atom_but_H_ang": [1.93, 1.92, 2.54, 2.51, 1.75, 1.79], "largest_move_of_a_slab_atom_but_H_ang": 0.74, "bader_charge_e": 1.34, "atoms'_Hirshfeld_moments_muB": [0.7, -1.3, -0.9, 0.7, -1.2, 0.6], "moment_of_the_cell_muB": -2.0, "highest_filled_and_lowest_empty_level_on_the_mesh_from_the_vacuum_eV": [-4.63, -4.54], "binding_within_the_cluster_lifted_off_and_frozen_eV": 20.03, "binding_of_that_frozen_cluster_to_the_slab_eV": 10.26, "distance_to_its_periodic_image_ang": 5.8, "atoms_from_its_middle_ang": ["Re 1.28 2.30 -0.14", "Re -0.96 2.29 -0.15", "Re -1.53 -0.04 0.46", "Re 0.74 0.00 0.44", "Re -0.88 -2.32 -0.32", "Re 1.35 -2.23 -0.28"], "nearest_slab_atoms_ang": ["O -1.39 2.61 -2.03", "O -1.35 -2.61 -2.21", "O 1.80 2.61 -2.01", "O 1.87 -2.64 -2.16", "Zn -1.47 0.37 -2.04", "Zn 1.73 0.37 -1.96", "Zn -1.40 -4.67 -1.72", "Zn 0.22 -1.94 -3.18", "Zn 1.77 -4.57 -2.37", "Zn 0.19 3.20 -3.05"]}, "heaped": {"shape": "three-dimensional", "raised_atoms": 2, "distances_between_neighbours_ang": [2.26, 2.3, 2.32, 2.36, 2.42, 2.44, 2.45, 2.59, 2.62, 2.81, 3.02], "each_atom's_nearest_in_the_slab_ang": ["O 2.05", "Zn 4.03", "O 2.13", "O 2.01", "O 2.06", "Zn 4.46"], "heights_over_the_clean_slab's_highest_atom_but_H_ang": [1.66, 3.63, 1.73, 1.91, 1.88, 3.88], "largest_move_of_a_slab_atom_but_H_ang": 0.36, "bader_charge_e": 1.34, "atoms'_Hirshfeld_moments_muB": [0.2, 0.1, 0.2, 0.1, -0.2, 1.6], "moment_of_the_cell_muB": 2.0, "highest_filled_and_lowest_empty_level_on_the_mesh_from_the_vacuum_eV": [-3.93, -3.71], "binding_within_the_cluster_lifted_off_and_frozen_eV": 21.92, "binding_of_that_frozen_cluster_to_the_slab_eV": 9.13, "distance_to_its_periodic_image_ang": 7.8, "atoms_from_its_middle_ang": ["Re -0.90 -1.28 -0.79", "Re -1.64 -0.10 1.18", "Re 1.36 -1.22 -0.72", "Re -0.89 1.33 -0.54", "Re 1.41 1.23 -0.57", "Re 0.66 0.05 1.43"], "nearest_slab_atoms_ang": ["O -1.32 2.35 -2.21", "O -1.33 -2.66 -2.25", "O 1.93 2.32 -2.23", "O 1.96 -2.64 -2.19", "Zn 1.96 0.28 -2.83", "Zn -1.32 0.29 -2.81", "Zn 0.34 -2.09 -3.36", "Zn 0.32 3.01 -3.22", "O 0.31 -0.16 -3.75"]}, "reacted": {"shape": "three-dimensional", "distances_between_neighbours_ang": [2.31, 2.32, 2.39, 2.41, 2.47, 2.52, 2.54, 2.89, 3.03], "each_atom's_nearest_in_the_slab_ang": ["O 1.78", "Zn 2.59", "O 1.91", "O 1.82", "Zn 2.55", "O 1.78"], "heights_over_the_clean_slab's_highest_atom_but_H_ang": [1.25, 2.27, 1.6, 1.23, 2.29, 1.46], "slab_bonds_parted": {"O–Zn": 7}, "largest_move_of_a_slab_atom_but_H_ang": 2.14, "bader_charge_e": 1.54, "atoms'_Hirshfeld_moments_muB": [0.1, 1.1, -0.7, 0.2, -1.0, 0.3], "moment_of_the_cell_muB": 0.0, "highest_filled_and_lowest_empty_level_on_the_mesh_from_the_vacuum_eV": [-5.05, -4.49], "distance_to_its_periodic_image_ang": 5.9, "atoms_from_its_middle_ang": ["Re 0.99 -2.14 -0.43", "Re 1.57 -0.02 0.58", "Re -1.36 2.22 -0.08", "Re -1.39 -2.28 -0.45", "Re -0.75 -0.08 0.60", "Re 0.94 2.30 -0.22"], "nearest_slab_atoms_ang": ["O 1.78 -3.68 0.00", "O 1.77 3.85 0.01", "O -2.20 -3.86 -0.07", "O -2.16 3.16 -1.53", "Zn -1.86 0.12 -1.68", "Zn -0.27 -1.93 -2.73", "Zn 1.34 0.43 -1.96", "Zn -0.20 3.00 -2.52", "Zn 2.74 -2.00 -2.51", "Zn -3.39 -1.96 -2.46", "Zn 2.78 3.10 -2.50", "Zn 1.31 -5.05 -1.29", "Zn -1.97 -5.10 -1.55"]}}, "states_in_HSE06+D3(BJ)": {"flat": {"moment_of_the_cell_muB": -2.0, "highest_filled_and_lowest_empty_level_on_the_mesh_from_the_vacuum_eV": [-4.75, -4.56]}, "heaped": {"moment_of_the_cell_muB": 2.0, "highest_filled_and_lowest_empty_level_on_the_mesh_from_the_vacuum_eV": [-3.91, -3.68]}, "clean slab": {"band_edges_from_the_vacuum_on_a_2x2_mesh_through_Gamma_eV": [-6.7, -4.17]}, "D3's_part_of_heaped_less_flat_which_can_jump_with_coordination_eV": 0.84}, "lone_adatom": {"binding_against_the_free_atom_eV": {"r²SCAN+rVV10": 2.16, "PBEsol": 2.06, "rev-vdW-DF2": 1.89, "HSE06+D3(BJ)": 1.97}, "in_r²SCAN+rVV10": {"each_atom's_nearest_in_the_slab_ang": ["O 2.12"], "heights_over_the_clean_slab's_highest_atom_but_H_ang": [1.77], "largest_move_of_a_slab_atom_but_H_ang": 0.54, "bader_charge_e": 0.36, "atoms'_Hirshfeld_moments_muB": [4.7], "moment_of_the_cell_muB": 5.0, "highest_filled_and_lowest_empty_level_on_the_mesh_from_the_vacuum_eV": [-4.68, -4.07]}}, "free_atom's_unpaired_electrons": {"r²SCAN+rVV10": 5.0, "PBEsol": 5.0, "rev-vdW-DF2": 5.0, "HSE06+D3(BJ)": 5.0}, "bulk_metal_cohesive_energy_eV": {"r²SCAN+rVV10": 7.96, "PBEsol": 8.79, "rev-vdW-DF2": 8.08}, "clean_slab_in_r²SCAN+rVV10": {"band_edges_from_the_vacuum_on_a_2x2_mesh_through_Gamma_eV": [-5.91, -4.65]}, "other_runs": "Those of the lone adatom, the clean slab and the other references are in this pair's record of two atoms, and each smaller cluster's in its own.", "notes_on_the_results": {"doubts": ["With 6 Re a learned potential gave a lower structure that came too near its periodic image, such as an endless chain, so a larger cell may hold a lower and longer shape.", "With 1, 2, 3, 4, 5 and 6 Re a reacted structure lies lower in r²SCAN+rVV10, so the intact ones that the energies use are only metastable.", "The program questioned the state or energy of the flat cluster in HSE06+D3(BJ) (dispersion_reference_change) and the heaped cluster in HSE06+D3(BJ) (dispersion_reference_change, gap_may_close)."]}, "run_times": ["relaxations with a learned potential, and not DFT, 5 runs (134 atoms): 1 to 19 s each on one shared H100.", "search for a cluster's structures on the learned potential PET-MAD-S v1.6.0 (134 atoms): 1,052 s on 8 vCPUs (Intel Xeon).", "search for a cluster's structures on the learned potential PET-OMat-S v1.0.0 (134 atoms): 1,228 s on 8 vCPUs (Intel Xeon).", "r²SCAN+rVV10 points of a first look at a cluster, in the DFT code, 11 runs (134 atoms): 20 to 36 s each on one H100.", "r²SCAN+rVV10 points of a first look at a cluster (first steps chosen on PET-MAD-S v1.6.0, corrected to them), in the DFT code, 7 runs (134 atoms): 32 to 52 s each on one H100.", "r²SCAN+rVV10 points of a first look at a cluster (first steps chosen on PET-OMat-S v1.0.0, corrected to them), in the DFT code, 8 runs (134 atoms): 29 to 37 s each on one H100.", "r²SCAN+rVV10 points that relax a cluster, in the DFT code (134 atoms): 18 s on one H100.", "r²SCAN+rVV10 points that relax a cluster (first steps chosen on PET-OMat-S v1.0.0, corrected to them), in the DFT code, 4 runs (134 atoms): 27 to 64 s each on one H100.", "r²SCAN+rVV10 points that relax a cluster (first steps chosen on PET-MAD-S v1.6.0, corrected to them), in the DFT code, 2 runs (134 atoms): 25 to 65 s each on one H100.", "r²SCAN+rVV10 points that relax a cluster, with the search for lower states, in the DFT code (134 atoms): 138 s on one H100.", "r²SCAN+rVV10 points that relax a cluster, with the search for lower states (first steps chosen on PET-MAD-S v1.6.0, corrected to them), in the DFT code (134 atoms): 80 s on one H100.", "r²SCAN+rVV10 points that relax a cluster, with the search for lower states (first steps chosen on PET-OMat-S v1.0.0, corrected to them), in the DFT code (134 atoms): 136 s on one H100.", "PBEsol points that relax a cluster, with the search for lower states, in the DFT code, 3 runs (134 atoms): 86 to 95 s each on one H100.", "rev-vdW-DF2 points that relax a cluster, with the search for lower states, in the DFT code (134 atoms): 49 s on one H100.", "HSE06+D3(BJ) single point of a cluster on its slab, with the search for lower states, in the DFT code, 2 runs (134 atoms): 125 to 283 s each on one H100.", "r²SCAN+rVV10 single points of a cluster lifted off its slab, with the search for lower states, in the DFT code, 2 runs (6 atoms): 33 to 41 s each on one H100.", "PBEsol points that relax a cluster, with the search for lower states (first steps chosen on PET-MAD-S v1.6.0, corrected to them), in the DFT code (134 atoms): 41 s on one H100.", "rev-vdW-DF2 points that relax a cluster, with the search for lower states (first steps chosen on PET-MAD-S v1.6.0, corrected to them), in the DFT code (134 atoms): 46 s on one H100."]}